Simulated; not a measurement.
{"formula": "Na3Ca3GaSb4", "space_group": "P6_3mc", "property": "orbital make-up of the electronic states", "method": {"name": "r²SCAN+rVV10, with Löwdin's projections of the states", "program": "our DFT code", "known_error": "In our tests on 61 crystals, our DFT code and VASP agreed within 0.05 eV on a centre and 1 point on a share nine times in ten, but another choice of orbitals often changes a share by 10 to 60% of itself, and typically moves a centre by 0.1 eV, or by 0.3 for an early metal's d and 0.7 for a metal's p."}, "notes": ["Our DFT code projects the states on free atoms' orbitals, made orthogonal by Löwdin's method, and our own script averages over energy, so counts and shares are approximate.", "A shell's centre is the mean energy of the middle 80% of its filled states, over all its element's atoms, and its marks are the means around their 10% and 90% points. Its count includes its share of the bonds, so a formally empty shell has one too.", "Energies are from the valence-band top, and states are counted down to −17 eV. A shell may have gaps between its marks, so its centre is a mean and needn't be a level. Weight in a distant band can pull a mark far out, and the centre too.", "The shares of the highest filled and the lowest empty state are means over any states that are degenerate with them. Those within 0.3 eV can differ, since a flatter band nearby can outweigh that state.", "The rest of the states lies in shells that aren't named, such as most elements' outer s, or in no orbital, as between the atoms. Most metals' empty p shells aren't projected on, so their neighbours' counts and shares take in part of that weight.", "The empty d shell of Ca is projected on for the shares, and not for the counts.", "The d shell of Ca is wide enough to take in part of the neighbours' states, so its weight in the filled states can be too high.", "These states are calculated without spin–orbit coupling, which would split Sb 5p, and could mix or swap the make-up of the band edges.", "The remaining notes are on the crystal's structure and ground state.", "The ground state's two gaps alone don't show whether spin–orbit coupling has inverted the bands.", "With spin–orbit coupling a gap in r²SCAN+rVV10 is usually too narrow, unless the bands are inverted, so it needn't be nearer the real one than the gap without."], "caution": "The crystal's structure or ground state is in some doubt; see the notes after the results.", "structure": {"cell": {"a": 9.97, "c": 7.555}, "sites": [["Na", "6c", 0.1419, 0.8581, 0], ["Ca", "6c", 0.4814, 0.5186, 0.3174], ["Ga", "2b", "1/3", "2/3", 0.6958], ["Sb", "2b", "1/3", "2/3", 0.0555], ["Sb", "6c", 0.1878, 0.8122, 0.586]], "relaxed_in": "r²SCAN+rVV10", "starting_structure": "a guess, made by putting other elements into another crystal's structure, and relaxing or resizing it with learned potentials"}, "values": {"filled_shells": {"Ga 4s": {"electrons_per_atom": 1.1, "centre_eV": -7.42, "lower_mark_eV": -10.3, "upper_mark_eV": -5.4}, "Ga 4p": {"electrons_per_atom": 2.3, "centre_eV": null, "lower_mark_eV": null, "upper_mark_eV": -1.9}, "Sb 5s": {"electrons_per_atom": 1.7, "centre_eV": -8.89, "lower_mark_eV": -10.1, "upper_mark_eV": -6.0}, "Sb 5p": {"electrons_per_atom": 4.5, "centre_eV": -1.91, "lower_mark_eV": -3.7, "upper_mark_eV": -0.8}}, "shares_within_0.3_eV_of_the_valence_band_top_percent": {"Sb 5p": 88, "Ca 3d": 7, "Ga 4p": 1, "Sb 5s": 1, "the rest": 3}, "shares_within_0.3_eV_of_the_conduction_band_bottom_percent": {"Ca 3d": 25, "Sb 5p": 20, "Ga 4s": 13, "Ga 4p": 3, "Sb 5s": 2, "the rest": 36}, "shares_of_the_highest_filled_state_percent": {"Sb 5p": 94, "Ca 3d": 3, "Ga 4p": 1, "the rest": 2}, "shares_of_the_lowest_empty_state_percent": {"Ca 3d": 24, "Sb 5p": 18, "Ga 4s": 14, "Ga 4p": 3, "Sb 5s": 3, "the rest": 38}}, "ground_state": {"method": "r²SCAN+rVV10", "program": "our DFT code", "energy_above_hull_meV_per_atom": 0, "magnetic_order": "none"}, "notes_on_the_results": {"notes": ["Part of Ga 4p lies far down, among the s bands, which pull its lower mark down to −9.0 eV, and can pull its centre too, which comes out at −4.60 eV, so neither is given as a value.", "The remaining notes are on the crystal's structure and ground state.", "In r²SCAN+rVV10, a gap as narrow as this crystal's is often half the real one, or less."]}, "run_times": {"this_property": ["Our DFT code, r²SCAN+rVV10 single point with density of states, 2 runs (22 atoms, 4×4×4 k-mesh, 392-point k-mesh for the density of states): 2.0 to 3.5 min each on 16 vCPUs (Intel Xeon).", "Of these, the runs added for the analysis of the shells (methods run: r²SCAN+rVV10) used 32 vCPU-minutes.", "Of these, the runs added for the analysis of the band edges (methods run: r²SCAN+rVV10) used 56 vCPU-minutes.", "A calculation may also rest on runs that weren't added for it."]}}